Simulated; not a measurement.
{"formula": "La4In3Ga", "space_group": "Pmm2", "property": "orbital make-up of the electronic states", "method": {"name": "r²SCAN, with Löwdin's projections of the states", "program": "our DFT code", "known_error": "In our tests on 61 crystals, our DFT code and VASP agreed within 0.05 eV on a centre and 1 point on a share nine times in ten, but another choice of orbitals often changes a share by 10 to 60% of itself, and typically moves a centre by 0.1 eV, or by 0.3 for an early metal's d and 0.7 for a metal's p."}, "notes": ["Our DFT code projects the states on free atoms' orbitals, made orthogonal by Löwdin's method, and our own script averages over energy, so counts and shares are approximate.", "A shell's centre is the mean energy of the middle 80% of its filled states, over all its element's atoms, and its marks are the means around their 10% and 90% points. Its count includes its share of the bonds, so a formally empty shell has one too.", "Energies are from the Fermi level, and states are counted down to −12 eV, or −17 for La 5d, In 5s, In 5p, Ga 4s and Ga 4p. A shell may have gaps between its marks, so its centre is a mean and needn't be a level. Weight in a distant band can pull a mark far out, and the centre too.", "Densities of states are of both spins, and are converged to about 5%, except beside narrow peaks and in dips. Those at the Fermi level are averaged over about 0.1 eV, so beside a steep edge they take in its tail.", "The rest of the states lies in shells that aren't named, such as most elements' outer s, or in no orbital, as between the atoms. Most metals' empty p shells aren't projected on, so their neighbours' counts and shares take in part of that weight.", "The d shell of La is wide enough to take in part of the neighbours' states, so its weight in the filled states and at the Fermi level can be too high.", "The f shell of La is empty in the free atom, so its count is mixed in from other states, and its weight in the filled states and at the Fermi level depends much on the projection.", "These states are calculated without spin–orbit coupling, which would split In 5p."], "caution": "The crystal's structure or ground state is in some doubt; see the notes after the results.", "structure": {"cell": {"a": 4.513, "b": 4.795, "c": 11.837}, "sites": [["La", "1a", 0, 0, 0], ["La", "1b", 0, 0.5, 0.4981], ["La", "1c", 0.5, 0, 0.2632], ["La", "1d", 0.5, 0.5, 0.7836], ["In", "1a", 0, 0, 0.7136], ["In", "1b", 0, 0.5, 0.205], ["In", "1c", 0.5, 0, 0.5561], ["Ga", "1d", 0.5, 0.5, 0.0613]], "relaxed_in": "r²SCAN", "starting_structure": "a guess, made by putting other elements into another crystal's structure, and relaxing or resizing it with learned potentials"}, "values": {"filled_shells": {"La 5d": {"electrons_per_atom": 2.0, "centre_eV": -1.33, "lower_mark_eV": -5.0, "upper_mark_eV": -0.2}, "La 4f": {"electrons_per_atom": 0.1, "centre_eV": -0.84, "lower_mark_eV": -3.2, "upper_mark_eV": -0.2}, "In 5s": {"electrons_per_atom": 1.1, "centre_eV": -5.26, "lower_mark_eV": -6.9, "upper_mark_eV": -3.0}, "In 5p": {"electrons_per_atom": 2.2, "centre_eV": -1.36, "lower_mark_eV": -4.6, "upper_mark_eV": -0.3}, "Ga 4s": {"electrons_per_atom": 1.2, "centre_eV": -5.76, "lower_mark_eV": -7.1, "upper_mark_eV": -3.3}, "Ga 4p": {"electrons_per_atom": 2.3, "centre_eV": -1.34, "lower_mark_eV": -4.3, "upper_mark_eV": -0.4}}, "states_at_the_fermi_level_per_eV_per_atom": 0.57, "mean_states_per_eV_per_atom_in_ranges_from_the_fermi_level": {"−1.5 to 0 eV": 1.03, "−0.3 to 0 eV": 0.73, "0 to 0.3 eV": 0.89, "0 to 1.5 eV": 0.83}, "shares_at_the_fermi_level_percent": {"La 5d": 61, "In 5p": 21, "Ga 4p": 7, "La 4f": 5, "In 5s": 1, "the rest": 5}, "states_at_the_fermi_level_per_eV_per_atom_of_its_element": {"La 5d": 0.7, "La 4f": 0.054, "In 5s": 0.01, "In 5p": 0.33, "Ga 4s": 0.009, "Ga 4p": 0.31}}, "ground_state": {"method": "r²SCAN", "program": "our DFT code", "energy_above_hull_meV_per_atom": 30, "magnetic_order": "ferromagnetic", "kind_of_order_is_decided_in_this_method": false}, "notes_on_the_results": {"notes": ["Within 1.5 eV of the Fermi level the density of states, per eV and atom and averaged over about 0.1 eV, is highest (1.59) at −0.50 eV. It stays above half of that from −0.93 to −0.18 eV. Within 1.5 eV of the Fermi level it is lowest (0.57) at the Fermi level.", "The remaining notes are on the crystal's structure and ground state.", "Learned potentials relaxed some other structures of this formula and put them higher, and DFT didn't calculate them, so one may still be lower.", "The magnetic order is undecided, since a rougher run with opposed spins, which are slight within the atomic spheres, ended near or below parallel spins and wasn't followed up. DFT often gives a metal weak moments that the real one lacks, so this one's may not be real."]}, "run_times": {"this_property": ["Our DFT code, r²SCAN single point with density of states, 2 runs (8 atoms, 192 k-points, 1,260-point k-mesh for the density of states, spin-polarised): 98 s to 2.6 min each on 16 vCPUs."]}}